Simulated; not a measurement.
{"formula": "FrYCdS3", "space_group": "Cmcm", "property": "Bader charges", "method": {"name": "r²SCAN+rVV10, with Bader's analysis of the density", "program": "our DFT code", "known_error": "In our tests on over 100 crystals, our DFT code's and VASP's mean charges of an element differed by 0.01 e in the median, and by about 0.3 e at most, in perchlorates, where our DFT code's match a calculation with all the electrons."}, "notes": ["A Bader charge is not an oxidation state: in a salt it's usually smaller, and in an alloy it also counts how the atoms share the space.", "Our own script averages the atoms' charges, and gives any maximum of the density on a bond between two like atoms of a non-metal or metalloid to those atoms.", "The values leave out spin–orbit coupling.", "The remaining notes are on the crystal's structure and ground state.", "Nearly all the compounds of Fr from which the hull is built are copies of like elements' compounds, so a missing competing phase is likelier than usual.", "The gap in r²SCAN+rVV10 is typically 20 to 30% too narrow, by our tests."], "values": {"mean_charges_e": {"Fr": 0.83, "Y": 2.04, "Cd": 0.78, "S": -1.22}, "mean_basin_volumes_Å3": {"Fr": 41.3, "Y": 14.6, "Cd": 18.6, "S": 32.9}}, "structure": {"cell": {"a": 4.122, "b": 15.627, "c": 10.749}, "sites": [["Fr", "4c", 0, 0.2618, 0.25], ["Y", "4a", 0, 0, 0], ["Cd", "4c", 0, 0.5453, 0.25], ["S", "4c", 0, 0.9478, 0.25], ["S", "8f", 0, 0.3845, 0.5434]], "relaxed_in": "r²SCAN+rVV10", "starting_structure": "a guess, made by putting other elements into a structure that a learned potential had relaxed, and scaling its cell"}, "ground_state": {"method": "r²SCAN+rVV10", "program": "our DFT code", "energy_above_hull_meV_per_atom": 3, "magnetic_order": "none"}, "run_times": {"this_property": ["Our DFT code, r²SCAN+rVV10 single point with Bader charges (12 atoms, 120 k-points): 72 s on 4 vCPUs (Intel Xeon)."]}}